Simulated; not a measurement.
{"subject": "The ideal tensile strength of the Σ5 (210)[001] symmetric tilt boundary of Cu (fcc), with Ti in place of Cu", "series": ["Tensile strength of the Σ5 (210)[001] symmetric tilt boundary of Cu (fcc) with guests, at 7.0 atoms per nm²", "Tensile strength of grain boundaries of Cu (fcc) with Ti"], "method": "Plane-wave PAW DFT in VASP 6.6.1 (our patched build, which its runs name), at 0 K, without vibrations or spin–orbit coupling. A periodic bicrystal is stretched along its boundaries' normal, with its width held at the bulk's and no shear strain, and its atoms are relaxed at each step. The strength is the highest normal stress on that path. r²SCAN, PBEsol and RPBE each have a path of their own, on their own lattice and with their own random shaking. The cell is too small for a crack or a dislocation to start locally, so this is an ideal strength, far above a real one. The cell has 30 sites, is 3.6 Å across at its narrowest, and has two equivalent boundaries about 12 Å apart. Their starting form was proposed by a search on potentials, relaxed by DFT in our DFT code, and scaled to VASP's lattice. Strains count from that clean cell's height. Each boundary has one Ti atom for every 0.14 nm², started at the site that was lowest for it in a wider cell, though another may be lower at this coverage. Whether so much would gather there isn't tested. A large guest's path starts compressed, and that of a small one on a site may start stretched. The clean boundary is pulled in the same cell, which may be wider than its smallest repeat, and so weaker. The steps are of 3% strain, until the stress has fallen by a fifth, or for three steps after its highest. A bicrystal goes on past such a fall while it has slid more than it has opened, and for up to six steps after its highest while its stress is rising again. Two more, of 1.5% and 0.75%, then start from the highest point so far, and from any earlier peak that it fell a fifth from. Each step's start is shaken by 0.02 Å, and relaxed without symmetry, by an optimiser of ours, to 0.008 eV/Å, or until its stress is 30% under the highest. So a stress that is marked as not fully relaxed shows only where we stopped, and might have fallen to nothing. No test for saddles follows, and the highest point usually lies slightly past an instability. The datasets are Cu and Ti_sv, the cutoff is 450 eV, and the Gaussian smearing is 0.15 eV. The bicrystal's mesh is 9×7×1. Stresses are corrected for the basis's own (Pulay) stress, which was found from the bulk's energies, and is +0.9 GPa in r²SCAN. The k-points that are listed for the lattice's runs are counted before the crystal's symmetry reduced them. The paths have no spin. r²SCAN's highest point is also solved from a start with parallel moments on its transition metals, though a rough first run in PBEsol can remove weak ones.", "known_errors": "In our tests, other shaking and a finer k-mesh changed 15 strengths of six boundaries by a median 2%, but one by over 10% (Cu with Bi), and moved Cu's stresses before the peak by up to 9% of its strength, and Al's by about 5%. Merely rerunning an Ir boundary that rearranges changed its strength by up to 12%. Doubling the cell's narrow side lowered the strength of Mo's Σ5 (310) by 11%, and made the Σ3 (111) of Mo and W give way sooner too, but didn't change that of NiAl's Σ5 (310). A second code, our DFT code, with the unstretched cell's height and shear relaxed, gave seven r²SCAN strengths from 5% lower to 0.5% higher. ", "lab_check": "This sort passed its lab check, of the sign of a guest's effect in metals, but with no margin. By the median of two or three boundaries, r²SCAN had the right sign for 36 of 37 pairs of guest and metal that mechanical tests find embrittled, and for 4 of 6 that they find strengthened. Three of those six changes are within 2% of zero, and it wrongly has Th weaken Ir by about 30%. Two more pairs had too few values. Most of the measurements are loose, and the strengths' sizes are unchecked.", "doubts": ["Some of these results are doubtful; see the notes after them."], "the_clean_boundary": {"strain_percent_and_stress_GPa": {"r²SCAN": [[0.0, 0.1], [3.0, 5.1], [6.0, 9.4], [9.0, 12.8], [12.0, 15.6], [15.0, 17.8], [16.5, 18.8], [17.25, 19.2], [18.0, 10.7, "not fully relaxed"]], "PBEsol": [[0.0, 0.2], [3.0, 5.4], [6.0, 9.8], [9.0, 13.3], [12.0, 16.2], [15.0, 18.5], [18.0, 20.2], [21.0, 21.4], [21.75, 14.6, "not fully relaxed"], [22.5, 15.1, "not fully relaxed"], [24.0, 14.5, "not fully relaxed"]], "RPBE": [[0.0, -0.2], [3.0, 3.8], [6.0, 7.1], [9.0, 9.7], [12.0, 11.7], [15.0, 13.4], [18.0, 14.8], [18.75, 9.6, "not fully relaxed"], [19.5, 9.9, "not fully relaxed"], [21.0, 9.8, "not fully relaxed"]]}, "strength_GPa": {"r²SCAN": 19.2, "PBEsol": 21.4, "RPBE": 14.8}, "r²SCAN_at_the_highest_stress": {"mean_sideways_stress_GPa": 13.2, "shear_stress_on_the_plane_GPa": 0.0}, "r²SCAN_structures": {"most_stretched_bond": {"atoms": "Cu–Cu", "length_A": {"at_0_percent": 2.66, "at_the_highest_stress": 3.28}, "its_nearer_atom_from_a_boundary_A": 0.0}, "roomiest_hole": {"at_0_percent": {"radius_to_the_nearest_nucleus_A": 2.0, "that_atom's_first_distance_from_a_boundary_A": 2}, "at_the_highest_stress": {"radius_to_the_nearest_nucleus_A": 2.3, "that_atom's_first_distance_from_a_boundary_A": 0}, "at_18_percent_not_fully_relaxed": {"radius_to_the_nearest_nucleus_A": 2.9, "that_atom's_first_distance_from_a_boundary_A": 2}}, "largest_sideways_slip_between_neighbours_A": {"at_the_highest_stress": 0.1, "at_18_percent_not_fully_relaxed": 0.7}}}, "the_boundary_with_Ti": {"strain_percent_and_stress_GPa": {"r²SCAN": [[0.0, 0.3], [3.0, 5.4], [6.0, 8.8], [9.0, 12.0], [12.0, 14.8], [15.0, 16.8], [18.0, 18.2], [19.5, 18.6], [20.25, 18.6], [21.0, 12.7, "not fully relaxed"]], "PBEsol": [[0.0, 0.4], [3.0, 5.8], [6.0, 10.0], [9.0, 13.5], [12.0, 16.0], [15.0, 17.7], [18.0, 18.8], [18.75, 18.9], [19.5, 18.7], [21.0, 12.9, "not fully relaxed"]], "RPBE": [[0.0, 0.7], [3.0, 4.5], [6.0, 7.6], [9.0, 10.0], [12.0, 11.8], [15.0, 12.9], [16.5, 13.2], [17.25, 13.1], [18.0, 8.9, "not fully relaxed"]]}, "strength_GPa": {"r²SCAN": 18.6, "PBEsol": 18.9, "RPBE": 13.2}, "r²SCAN_at_the_highest_stress": {"mean_sideways_stress_GPa": 11.9, "shear_stress_on_the_plane_GPa": 0.0}, "r²SCAN_structures": {"most_stretched_bond": {"atoms": "Cu–Ti", "length_A": {"at_0_percent": 2.81, "at_the_highest_stress": 3.92}, "its_nearer_atom_from_a_boundary_A": 0.2}, "roomiest_hole": {"at_0_percent": {"radius_to_the_nearest_nucleus_A": 1.8, "that_atom's_first_distance_from_a_boundary_A": 3}, "at_the_highest_stress": {"radius_to_the_nearest_nucleus_A": 2.3, "that_atom's_first_distance_from_a_boundary_A": 1}, "at_21_percent_not_fully_relaxed": {"radius_to_the_nearest_nucleus_A": 2.6, "that_atom's_first_distance_from_a_boundary_A": 0}}, "largest_sideways_slip_between_neighbours_A": {"at_the_highest_stress": 0.9, "at_21_percent_not_fully_relaxed": 1.0}}}, "result": {"strength_GPa": {"r²SCAN": 18.6, "PBEsol": 18.9, "RPBE": 13.2}, "change_from_the_clean_boundary_percent": {"r²SCAN": -2.7, "PBEsol": -11.5, "RPBE": -10.9}, "agreement": "The methods span 30% of the highest strength. In PBEsol and RPBE it's weaker than the clean boundary. In r²SCAN it's within 10% of the clean boundary, which is too close to tell. In PBEsol and RPBE a boundary rearranged before its highest stress, so that comparison is less sure."}, "structure": {"about": "The bicrystal at its highest stress, relaxed in r²SCAN, in Cartesian Å. Its boundaries began near 0.5 and 0.0 of its height.", "cell": [[3.583, 0.0, 0.0], [-1.791, 4.006, 0.0], [0.0, 0.0, 29.558]], "atoms": ["Cu -0.91 4.03 0.01", "Cu 0.90 2.31 1.46", "Cu 2.69 0.68 2.39", "Cu -0.89 3.09 3.28", "Cu 0.90 1.51 4.16", "Cu 0.90 3.94 5.10", "Cu -0.89 2.35 6.00", "Cu 0.90 0.77 6.91", "Cu 0.90 3.18 7.82", "Cu 2.69 1.60 8.73", "Cu 0.90 0.00 9.65", "Cu 0.90 2.44 10.59", "Cu 2.69 0.85 11.45", "Cu 0.91 1.60 13.65", "Cu 2.71 -0.04 14.77", "Cu 0.89 1.69 16.24", "Cu -0.90 3.32 17.18", "Cu 2.69 0.91 18.07", "Cu 0.89 2.49 18.95", "Cu 0.90 0.06 19.89", "Cu 2.69 1.65 20.78", "Cu 0.90 3.23 21.70", "Cu 0.90 0.82 22.60", "Cu -0.89 2.40 23.52", "Cu 0.90 3.99 24.44", "Cu 0.90 1.55 25.38", "Cu -0.89 3.15 26.24", "Cu 0.89 2.40 28.43", "Ti -0.88 3.24 12.62", "Ti 2.68 0.76 27.41"]}, "notes_on_the_results": {"doubts": ["At its highest point in PBEsol and RPBE the fixed cell also bears a shear stress, of up to 8% of its strength, so grains that were free to slide might give another value.", "In PBEsol and RPBE, the boundary with Ti left its starting form before its highest stress, as neighbours slid by over 1 Å, so that is a rearranged structure's."]}, "run_times": ["r²SCAN stresses of the perfect crystal, for its lattice, in VASP (1 atoms): 138 s on 16 vCPUs (AMD EPYC).", "PBEsol stresses of the perfect crystal, for its lattice, in VASP (1 atoms): 50 s on 16 vCPUs (AMD EPYC).", "RPBE stresses of the perfect crystal, for its lattice, in VASP (1 atoms): 86 s on 16 vCPUs (AMD EPYC).", "r²SCAN relaxation in VASP, 19 runs (30 atoms): 1,199 to 6,263 s each on 32 vCPUs (AMD EPYC, Intel Xeon).", "r²SCAN single point from other starting moments in VASP (30 atoms): 1,161 s on 32 vCPUs (Intel Xeon).", "PBEsol relaxation in VASP, 21 runs (30 atoms): 342 to 2,139 s each on 32 vCPUs (AMD EPYC, Intel Xeon).", "RPBE relaxation in VASP, 19 runs (30 atoms): 472 to 3,945 s each on 32 vCPUs (AMD EPYC, Intel Xeon)."]}